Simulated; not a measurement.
{"formula": "FrBeCl3", "space_group": "C2/m", "property": "Bader charges", "method": {"name": "r²SCAN+rVV10, with Bader's analysis of the density", "program": "our DFT code", "known_error": "In our tests on over 100 crystals, our DFT code's and VASP's mean charges of an element differed by 0.01 e in the median, and by about 0.3 e at most, in perchlorates, where our DFT code's match a calculation with all the electrons."}, "notes": ["A Bader charge is not an oxidation state: in a salt it's usually smaller, and in an alloy it also counts how the atoms share the space.", "Our own script averages the atoms' charges, and gives any maximum of the density on a bond between two like atoms of a non-metal or metalloid to those atoms.", "The values leave out spin–orbit coupling.", "The remaining notes are on the crystal's structure and ground state.", "Nearly all the compounds of Fr from which the hull is built are copies of like elements' compounds, so a missing competing phase is likelier than usual.", "The gap of a halide in r²SCAN+rVV10 is typically 25 to 35% too narrow, by our tests."], "structure": {"cell": {"a": 11.252, "b": 9.03, "c": 5.643, "beta": 89.04}, "sites": [["Fr", "4i", 0.1767, 0, 0.7074], ["Be", "4g", 0, 0.3466, 0], ["Cl", "4i", 0.3979, 0, 0.1917], ["Cl", "8j", 0.0994, 0.2252, 0.211]], "relaxed_in": "r²SCAN+rVV10", "starting_structure": "a guess, made by putting other elements into another crystal's structure, with its cell estimated from like compounds, by learned potentials and a fit to DFT's volumes"}, "values": {"mean_charges_e": {"Fr": 0.89, "Be": 1.72, "Cl": -0.87}, "mean_basin_volumes_Å3": {"Fr": 41.3, "Be": 1.8, "Cl": 33.4}}, "ground_state": {"method": "r²SCAN+rVV10", "program": "our DFT code", "energy_above_hull_meV_per_atom": 0, "magnetic_order": "none"}, "run_times": {"this_property": ["Our DFT code, r²SCAN+rVV10 single point with Bader charges (10 atoms, 128 k-points): 29 s on 4 vCPUs (Intel Xeon)."]}}